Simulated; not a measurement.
{"formula": "Y3WO6(BO3)", "space_group": "P6_3", "property": "band gap", "method": {"name": "HSE06, without phonons or spin–orbit coupling, but for the values that name the coupling", "program": "dft"}, "notes": ["The change that spin–orbit coupling makes to the gap is from HSE06 made self-consistent with it."], "values": {"band_gap_eV": 4.9, "gap_type": "indirect", "valence_top_at": "M", "conduction_bottom_at": "Γ", "least_direct_gap_eV": 4.98, "least_direct_gap_at": "Γ", "band_gap_with_spin_orbit_eV": 4.88, "least_direct_gap_with_spin_orbit_eV": 4.93}, "structure": {"cell": {"a": 8.467, "c": 5.341}, "sites": [["Y", "6c", 0.0822, 0.3579, 0], ["W", "2b", "1/3", "2/3", 0.4587], ["B", "2a", 0, 0, 0.3329], ["O", "6c", 0.0556, 0.1819, 0.3424], ["O", "6c", 0.1331, 0.6175, 0.2252], ["O", "6c", 0.1982, 0.733, 0.6668]], "relaxed_in": "r²SCAN", "starting_structure": "a guess, made by putting other elements into another crystal's structure, and relaxing or resizing it with learned potentials"}, "ground_state": {"method": "r²SCAN", "program": "dft", "energy_above_hull_meV_per_atom": 9, "band_gap_eV": 3.82, "band_gap_with_spin_orbit_eV": 3.79, "magnetic_order": "none"}, "notes_on_the_results": {"on_the_method": {"known_error": "In our tests on 35 oxides of early transition metals to which it gave over 4 eV, HSE06's gap was always wider than the measured one, mostly an edge of absorption, by 1.0 eV on average."}}, "run_times": {"this_property": ["HSE06 single point with band energies (28 atoms, 36 k-points, bands at 2 k-points): 55 s on 16 vCPUs (AMD EPYC).", "HSE06 single point (28 atoms, 12 k-points): 20 s on 16 vCPUs (AMD EPYC).", "HSE06+SOC single point (28 atoms, 12 k-points): 2.0 min on 16 vCPUs (AMD EPYC).", "Together these used 52 vCPU-minutes."]}}